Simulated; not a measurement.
{"formula": "YScRh", "space_group": "Pnma", "property": "Bader charges", "method": {"name": "r²SCAN, with Bader's analysis of the density", "program": "our DFT code", "known_error": "In our tests on over 100 crystals, our DFT code's and VASP's mean charges of an element differed by 0.01 e in the median, and by about 0.3 e at most, in perchlorates, where our DFT code's match a calculation with all the electrons."}, "notes": ["A Bader charge is not an oxidation state: in a salt it's usually smaller, and in an alloy it also counts how the atoms share the space.", "Our own script averages the atoms' charges, and gives any maximum of the density on a bond between two like atoms of a non-metal or metalloid to those atoms.", "Electrons between the atoms, as in an electride, count as an atom's unless the density has a maximum there."], "caution": "The crystal's structure or ground state is in some doubt; see the notes after the results.", "structure": {"cell": {"a": 7.108, "b": 4.183, "c": 8.933}, "sites": [["Y", "4c", 0.0095, 0.25, 0.1745], ["Sc", "4c", 0.1407, 0.25, 0.5648], ["Rh", "4c", 0.2617, 0.25, 0.9025]], "relaxed_in": "r²SCAN", "starting_structure": "a guess, made by putting other elements into another crystal's structure, and relaxing or resizing it with learned potentials"}, "values": {"mean_charges_e": {"Y": 1.51, "Sc": 1.33, "Rh": -2.84}, "mean_basin_volumes_Å3": {"Y": 17.5, "Sc": 12.9, "Rh": 36.0}}, "ground_state": {"method": "r²SCAN", "program": "our DFT code", "energy_above_hull_meV_per_atom": 0, "magnetic_order": "none"}, "notes_on_the_results": {"notes": ["The remaining notes are on the crystal's structure and ground state.", "Learned potentials relaxed some other structures of this formula and put them higher, and DFT didn't calculate them, so one may still be lower."]}, "run_times": {"this_property": ["Our DFT code, r²SCAN single point with Bader charges (12 atoms, 320 k-points): 47 s on 4 vCPUs (AMD EPYC)."]}}